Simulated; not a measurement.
{"formula": "AgGa5Se8", "space_group": "C2", "property": "lattice thermal conductivity", "of": {"temperature_K": 300}, "method": {"name": "the phonons' Boltzmann equation with three-phonon, four-phonon and isotope scattering, and wave-like tunnelling between branches, on forces from r²SCAN", "program": "The DFT code, phono3py 4.13 and FourPhonon 1.3, with our own scripts for the force constants", "known_error": "In our test of r²SCAN near 300 K on 44 crystals that are bonded in three dimensions, it lay typically 13% above single crystals' measured values and 50% above polycrystals', and one in ten was off by a factor of 2."}, "notes": ["The crystal is taken as perfectly ordered, and any mixing of its elements on one kind of site, as in a solid solution, would usually lower the conductivity, and greatly if their masses differ widely.", "The conductivity is a mean over directions, for the perfect lattice as it is at 0 K, whether or not that survives to this temperature.", "The force constants were fitted to the forces in 142 randomly displaced supercells, with Born charges found by perturbation theory with r²SCAN.", "The strongest bonds set the cubic forces' share, which says little of a loosely held atom.", "The carriers' medians are weighted by the heat that each mode carries, and that of the free path needn't be the product of the other two. These medians follow whichever modes still carry the heat, so more scattering can raise them.", "Branches are counted from the lowest at each wavevector.", "The phonons' mesh has 490 wavevectors, and a listed mode's share of the heat is that of all its equivalent wavevectors together. The modes nearest Γ also stand for the longer waves that the mesh misses, so their shares, and those of the lowest frequencies, depend on the mesh.", "Tunnelling between branches is in the conductivity, and is left out of the shares of the heat and of the medians.", "An element's sites are numbered in the order in which the structure lists them.", "Wavevectors q are in the reciprocal axes of the conventional cell.", "The remaining notes are on the crystal's structure and ground state.", "r²SCAN puts Cu's and Ag's filled d levels too high, so such a compound's gap is typically 0.6 to 1.1 eV too narrow, and can close."], "values": {"conductivity_W_per_m_K": 2.7, "conductivity_by_axis_W_per_m_K": {"a": 2.6, "b": 2.9, "c": 2.6}, "principal_conductivities_W_per_m_K": [2.5, 2.7, 2.9], "isotopically_pure_conductivity_W_per_m_K": 2.7, "conductivity_in_100_nm_grains_W_per_m_K": 1.5, "conductivity_by_axis_within_one_100_nm_grain_W_per_m_K": {"a": 1.5, "b": 1.6, "c": 1.4}, "frequency_below_which_heat_is_carried_in_100_nm_grains_cm-1": {"50%": 37, "90%": 88}, "percent_of_heat_by_the_lowest_three_branches_in_100_nm_grains": 64, "lattice_thermal_diffusivity_mm2_per_s": 1.7, "isochoric_heat_capacity_MJ_per_m3_K": 1.57, "heat_carriers": {"median_free_path_nm": 81, "median_speed_km_per_s": 1.8, "median_lifetime_ps": 38, "percent_of_heat_capacity_that_carries_half_the_heat": 0.47}, "frequency_below_which_heat_is_carried_cm-1": {"50%": 27, "90%": 71}, "percent_of_heat_by_frequency_cm-1": {"0 to 10": 3, "10 to 20": 24, "20 to 30": 30, "30 to 40": 16, "40 to 50": 8, "50 to 60": 5, "60 to 70": 3, "70 to 80": 3, "80 to 90": 2, "90 to 100": 1, "over 100": 4}, "percent_of_heat_by_branch": {"1": 33, "2": 23, "3": 23, "4": 3, "5": 2, "6": 3, "7 to 42": 13}, "modes_that_carry_the_most_heat": [{"branch": 3, "at": "q = (0, 1/5, 0)", "equivalent_wavevectors": 2, "frequency_cm-1": 21, "speed_km_per_s": 3.4, "lifetime_ps": 110, "percent_of_heat": 4.6}, {"branch": 1, "at": "q = (1/7, 0, 0)", "equivalent_wavevectors": 2, "frequency_cm-1": 10, "speed_km_per_s": 1.6, "lifetime_ps": 300, "percent_of_heat": 2.8}, {"branch": 1, "at": "q = (0, 0, 1/7)", "equivalent_wavevectors": 2, "frequency_cm-1": 10, "speed_km_per_s": 1.7, "lifetime_ps": 280, "percent_of_heat": 2.8}, {"branch": 3, "at": "q = (0, 0, 1/7)", "equivalent_wavevectors": 2, "frequency_cm-1": 21, "speed_km_per_s": 3.4, "lifetime_ps": 68, "percent_of_heat": 2.7}, {"branch": 3, "at": "q = (1/7, 0, 0)", "equivalent_wavevectors": 2, "frequency_cm-1": 21, "speed_km_per_s": 3.4, "lifetime_ps": 62, "percent_of_heat": 2.4}, {"branch": 1, "at": "q = (0, 1/5, 1/7)", "equivalent_wavevectors": 4, "frequency_cm-1": 15, "speed_km_per_s": 1.8, "lifetime_ps": 110, "percent_of_heat": 2.1}, {"branch": 1, "at": "q = (1/7, 1/5, 0)", "equivalent_wavevectors": 4, "frequency_cm-1": 15, "speed_km_per_s": 1.8, "lifetime_ps": 110, "percent_of_heat": 2.1}, {"branch": 1, "at": "q = (0, 1/5, 0)", "equivalent_wavevectors": 2, "frequency_cm-1": 12, "speed_km_per_s": 2.4, "lifetime_ps": 100, "percent_of_heat": 2.0}], "heat_capacity_weighted_anharmonic_linewidth_percent_of_frequency": 1.3, "cubic_forces_at_classical_thermal_displacements_percent_of_harmonic": 18, "four_phonon_percent_of_heat_carrying_phonons_scattering": 14, "tunnelling_percent_of_conductivity": 4}, "structure": {"cell": {"a": 7.946, "b": 11, "c": 7.99, "beta": 90.55}, "sites": [["Ag", "2a", 0, 0, 0], ["Ga", "2a", 0, 0.4788, 0], ["Ga", "2b", 0, 0.0108, 0.5], ["Ga", "2b", 0, 0.4932, 0.5], ["Ga", "4c", 0.2356, 0.2445, 0.2505], ["Se", "4c", -0.0001, 0.6218, 0.248], ["Se", "4c", 0.0224, 0.1374, 0.7376], ["Se", "4c", 0.2432, 0.8689, 0.4907], ["Se", "4c", 0.2433, 0.3534, 0.9927]], "relaxed_in": "r²SCAN", "starting_structure": "a guess, made by putting other elements into another crystal's structure, and relaxing or resizing it with learned potentials"}, "ground_state": {"method": "r²SCAN", "program": "dft", "energy_above_hull_meV_per_atom": 6, "magnetic_order": "none"}, "notes_on_the_results": {"notes": ["The direction of the lowest principal value lies 41° from c.", "The conductivity would be 17% higher without four-phonon scattering, and unchanged in the relaxation-time approximation.", "Our own correction for the longest sound waves, which phono3py's mesh samples poorly, gives 17% of the conductivity.", "The grains' walls are taken to scatter every phonon. The conductivity in grains includes 0.10 W/(m K) of tunnelling, which was calculated again with the walls' scattering added to the modes' widths. The values by axis within one grain include tunnelling.", "Tunnelling isn't calculated again for the mean values without four-phonon scattering and with one isotope of each element, but is held at 0.10 W/(m K).", "By the fitted force constants, the lowest optical mode at Γ is 42 cm⁻¹, moving the atoms mostly along c, with 46% of its kinetic energy on Ag, 40% on Se (21% on Se2) and 14% on Ga; and the lowest mode of the waves that double the cell, at q = (0, 0, 1/2), is 32 cm⁻¹, moving the atoms mostly along a, with 59% of its kinetic energy on Se (24% on Se3 and 18% on Se2) and 40% on Ga (16% on Ga4 and 12% on Ga2). Under 40 cm⁻¹ the fit can be off by tens of cm⁻¹, and can hide a weak instability. A mode can be low because its atoms are heavy, so these shares needn't show which atom is held most loosely.", "A separate calculation of its harmonic spectrum, by frozen waves, found no imaginary mode at its own wavevectors."]}, "run_times": {"this_property": ["Drawing of randomly displaced supercells: 1 s on 4 vCPUs (AMD EPYC).", "r²SCAN single point, 132 runs: from 9 s (56 atoms, 4 k-points) to 1.8 min (70 atoms, 12 k-points) on 16 vCPUs, summing to 70 min.", "r²SCAN single point, 14 runs (42 atoms): from 42 s (4 k-points) to 75 s (6 k-points) on 4 vCPUs (Intel Xeon), summing to 14 min.", "r²SCAN DFPT permittivity and Born charges with their ground state (14 atoms, 128 k-points, further k-points of its own for the field's response): 5.5 min on 16 vCPUs (Intel Xeon).", "phono3py and FourPhonon, phonon Boltzmann transport with three-phonon scattering and randomly sampled four-phonon processes, after a fit of force constants to given forces (14 atoms, 490 three-phonon q-points): 6.9 min on 16 vCPUs (Intel Xeon).", "Together these used 23 vCPU-hours."]}}